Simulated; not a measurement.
{"formula": "Ba2Ga2SiO7", "space_group": "P2_1", "property": "Raman spectrum", "method": {"name": "harmonic modes at Γ, from force constants, Born charges and Raman tensors by perturbation theory in r²SCAN, with Placzek's formula for a powder's areas at 532 nm and 300 K, off resonance", "program": "The DFT code, with our own scripts for the modes, their symmetries and their areas", "known_error": "In our tests on 40 insulators, half of 110 measured Raman lines were met within 1.4%, and nine in ten within 7%; the line of largest area was the one that is measured strongest in 8 of 10 crystals (whose spectra we took from memory), and no efficiency was set against a measured one."}, "notes": ["Strongest means of largest area. Widths aren't calculated, and a narrow line may stand taller.", "Only a few kinds of bond are examined in naming a mode's motion, so it may also stretch others.", "Stability away from Γ wasn't calculated.", "The remaining notes are on the crystal's structure and ground state.", "The gap in r²SCAN is typically 20 to 30% too narrow, by our tests."], "caution": "Some of these results are doubtful; see the notes after them.", "structure": {"cell": {"a": 5.602, "b": 8.142, "c": 8.146, "beta": 89.99}, "sites": [["Ba", "2a", 0.0022, 0, 0.0919], ["Ba", "2a", 0.0144, 0.6757, 0.4176], ["Ga", "2a", 0.4751, 0.4773, 0.6082], ["Ga", "2a", 0.4994, 0.3354, 0.2456], ["Si", "2a", 0.4616, 0.1953, 0.8902], ["O", "2a", 0.2064, 0.9796, 0.3869], ["O", "2a", 0.2531, 0.6953, 0.1038], ["O", "2a", 0.3129, 0.6654, 0.6808], ["O", "2a", 0.318, 0.4144, 0.4157], ["O", "2a", 0.3307, 0.2518, 0.0647], ["O", "2a", 0.3386, 0.0158, 0.8441], ["O", "2a", 0.3494, 0.3217, 0.7543]], "relaxed_in": "r²SCAN", "starting_structure": "a guess, made by putting other elements into another crystal's structure, and relaxing or resizing it with learned potentials"}, "values": {"lines_allowed_by_symmetry": 69, "strongest_line_cm-1": 485, "strongest_line_percent_of_area": 12, "strongest_line_efficiency_1e-9_per_cm_per_sr": 19, "total_efficiency_1e-9_per_cm_per_sr": 160, "lines": [{"frequency_cm-1": 62, "symmetry": "A", "area_percent_of_strongest": 9, "kinetic_energy_and_motion": "Ba 96%"}, {"frequency_cm-1": 76, "symmetry": "B", "area_percent_of_strongest": 1, "kinetic_energy_and_motion": "Ba 72%, O 16%"}, {"frequency_cm-1": 77, "symmetry": "A", "area_percent_of_strongest": 1, "kinetic_energy_and_motion": "Ba 74%"}, {"frequency_cm-1": 94, "symmetry": "B", "area_percent_of_strongest": 2, "kinetic_energy_and_motion": "Ba 73%"}, {"frequency_cm-1": 96, "symmetry": "A", "area_percent_of_strongest": 5, "kinetic_energy_and_motion": "Ba 94%"}, {"frequency_cm-1": 100, "symmetry": "A", "area_percent_of_strongest": 6, "kinetic_energy_and_motion": "Ba 64%, Ga 23%"}, {"frequency_cm-1": 103, "symmetry": "B", "area_percent_of_strongest": 1, "kinetic_energy_and_motion": "Ba 83%"}, {"frequency_cm-1": 107, "symmetry": "A", "area_percent_of_strongest": 8, "kinetic_energy_and_motion": "Ba 77%"}, {"frequency_cm-1": 114, "symmetry": "B", "area_percent_of_strongest": 2, "kinetic_energy_and_motion": "Ba 56%, Ga 22%, O 19%"}, {"frequency_cm-1": 115, "symmetry": "A", "area_percent_of_strongest": 4, "kinetic_energy_and_motion": "Ba 55%, Ga 22%, O 20%"}, {"frequency_cm-1": 127, "symmetry": "B", "area_percent_of_strongest": 14, "kinetic_energy_and_motion": "Ga 50%, Ba 28%, O 18%"}, {"frequency_cm-1": 129, "symmetry": "A", "area_percent_of_strongest": 17, "kinetic_energy_and_motion": "Ga 43%, Ba 32%, O 20%"}, {"frequency_cm-1": 139, "symmetry": "A", "area_percent_of_strongest": 6, "kinetic_energy_and_motion": "Ga 63%, O 32%"}, {"frequency_cm-1": 143, "symmetry": "B", "area_percent_of_strongest": "<1", "kinetic_energy_and_motion": "Ba 49%, Ga 32%, O 18%"}, {"frequency_cm-1": 157, "symmetry": "B", "area_percent_of_strongest": 1, "kinetic_energy_and_motion": "O 50%, Ga 21%, Ba 20%"}, {"frequency_cm-1": 160, "symmetry": "B", "area_percent_of_strongest": 2, "kinetic_energy_and_motion": "Ba 69%, O 19%"}, {"frequency_cm-1": 163, "symmetry": "A", "area_percent_of_strongest": 12, "kinetic_energy_and_motion": "Ga 45%, O 38%"}, {"frequency_cm-1": 168, "symmetry": "A", "area_percent_of_strongest": 19, "kinetic_energy_and_motion": "O 51%, Ga 31%"}, {"frequency_cm-1": 169, "symmetry": "B", "area_percent_of_strongest": 4, "kinetic_energy_and_motion": "O 45%, Ga 29%, Ba 22%"}, {"frequency_cm-1": 174, "symmetry": "A", "area_percent_of_strongest": 13, "kinetic_energy_and_motion": "O 48%, Ga 35%"}, {"frequency_cm-1": 179, "symmetry": "B", "area_percent_of_strongest": 8, "kinetic_energy_and_motion": "Ga 52%, O 38%"}, {"frequency_cm-1": 196, "symmetry": "A", "area_percent_of_strongest": 3, "kinetic_energy_and_motion": "O 64%, Ga 21%"}, {"frequency_cm-1": 203, "symmetry": "B", "area_percent_of_strongest": 3, "kinetic_energy_and_motion": "O 58%, Ga 32%"}, {"frequency_cm-1": 216, "symmetry": "A", "area_percent_of_strongest": 6, "kinetic_energy_and_motion": "O 64%, Ga 22%"}, {"frequency_cm-1": 218, "symmetry": "B", "area_percent_of_strongest": 9, "kinetic_energy_and_motion": "O 88%"}, {"frequency_cm-1": 222, "symmetry": "A", "area_percent_of_strongest": 8, "kinetic_energy_and_motion": "O 68%"}, {"frequency_cm-1": 228, "symmetry": "B", "area_percent_of_strongest": 24, "kinetic_energy_and_motion": "O 68%, Ga 15%"}, {"frequency_cm-1": 238, "symmetry": "A", "area_percent_of_strongest": 37, "kinetic_energy_and_motion": "O 88%"}, {"frequency_cm-1": 239, "symmetry": "B", "area_percent_of_strongest": 16, "kinetic_energy_and_motion": "O 65%, Ga 25%"}, {"frequency_cm-1": 255, "symmetry": "A", "area_percent_of_strongest": 23, "kinetic_energy_and_motion": "O 84%"}, {"frequency_cm-1": 266, "symmetry": "B", "area_percent_of_strongest": 9, "kinetic_energy_and_motion": "Ga 58%, O 34%"}, {"frequency_cm-1": 271, "symmetry": "A", "area_percent_of_strongest": 18, "kinetic_energy_and_motion": "O 52%, Ga 42%"}, {"frequency_cm-1": 272, "symmetry": "B", "area_percent_of_strongest": 38, "kinetic_energy_and_motion": "O 84%"}, {"frequency_cm-1": 288, "symmetry": "A", "area_percent_of_strongest": 30, "kinetic_energy_and_motion": "O 81%"}, {"frequency_cm-1": 294, "symmetry": "A", "area_percent_of_strongest": 33, "kinetic_energy_and_motion": "O 86%"}, {"frequency_cm-1": 303, "symmetry": "B", "area_percent_of_strongest": 19, "kinetic_energy_and_motion": "O 85%"}, {"frequency_cm-1": 318, "symmetry": "B", "area_percent_of_strongest": 8, "kinetic_energy_and_motion": "O 71%, Ga 21%"}, {"frequency_cm-1": 326, "symmetry": "A", "area_percent_of_strongest": 3, "kinetic_energy_and_motion": "O 79%, Ga 19%"}, {"frequency_cm-1": 326, "symmetry": "B", "area_percent_of_strongest": 3, "kinetic_energy_and_motion": "O 84%"}, {"frequency_cm-1": 349, "symmetry": "A", "area_percent_of_strongest": 3, "kinetic_energy_and_motion": "O 74%, Ga 18%"}, {"frequency_cm-1": 372, "symmetry": "B", "area_percent_of_strongest": 7, "kinetic_energy_and_motion": "O 82%"}, {"frequency_cm-1": 444, "symmetry": "A", "area_percent_of_strongest": 16, "kinetic_energy_and_motion": "O 92%"}, {"frequency_cm-1": 452, "symmetry": "B", "area_percent_of_strongest": 4, "kinetic_energy_and_motion": "O 92%"}, {"frequency_cm-1": 462, "symmetry": "A", "area_percent_of_strongest": 6, "kinetic_energy_and_motion": "O 92%"}, {"frequency_cm-1": 470, "symmetry": "B", "area_percent_of_strongest": 3, "kinetic_energy_and_motion": "O 87%"}, {"frequency_cm-1": 475, "symmetry": "B", "area_percent_of_strongest": 4, "kinetic_energy_and_motion": "O 94%"}, {"frequency_cm-1": 478, "symmetry": "A", "area_percent_of_strongest": 2, "kinetic_energy_and_motion": "O 75%, Ga 25%"}, {"frequency_cm-1": 485, "symmetry": "A", "area_percent_of_strongest": 100, "kinetic_energy_and_motion": "O 83%, Ga 15%"}, {"frequency_cm-1": 494, "symmetry": "B", "area_percent_of_strongest": 4, "kinetic_energy_and_motion": "O 77%, Ga 22%"}, {"frequency_cm-1": 515, "symmetry": "A", "area_percent_of_strongest": 3, "kinetic_energy_and_motion": "O 57%, Si 29%"}, {"frequency_cm-1": 525, "symmetry": "B", "area_percent_of_strongest": 2, "kinetic_energy_and_motion": "O 59%, Si 27%"}, {"frequency_cm-1": 532, "symmetry": "A", "area_percent_of_strongest": 16, "kinetic_energy_and_motion": "O 62%, Si 29%"}, {"frequency_cm-1": 548, "symmetry": "B", "area_percent_of_strongest": 2, "kinetic_energy_and_motion": "O 64%, Si 28%"}, {"frequency_cm-1": 592, "symmetry": "B", "area_percent_of_strongest": 7, "kinetic_energy_and_motion": "O 78%, Si 16%"}, {"frequency_cm-1": 597, "symmetry": "A", "area_percent_of_strongest": 72, "kinetic_energy_and_motion": "O 79%, Si 18%"}, {"frequency_cm-1": 629, "symmetry": "A", "area_percent_of_strongest": 7, "kinetic_energy_and_motion": "O 88%"}, {"frequency_cm-1": 659, "symmetry": "B", "area_percent_of_strongest": 6, "kinetic_energy_and_motion": "O 90%"}, {"frequency_cm-1": 678, "symmetry": "B", "area_percent_of_strongest": 6, "kinetic_energy_and_motion": "O 85%"}, {"frequency_cm-1": 684, "symmetry": "A", "area_percent_of_strongest": 40, "kinetic_energy_and_motion": "O 90%"}, {"frequency_cm-1": 688, "symmetry": "B", "area_percent_of_strongest": 13, "kinetic_energy_and_motion": "O 90%"}, {"frequency_cm-1": 697, "symmetry": "A", "area_percent_of_strongest": 39, "kinetic_energy_and_motion": "O 88%"}, {"frequency_cm-1": 823, "symmetry": "A", "area_percent_of_strongest": "<1", "kinetic_energy_and_motion": "O 63%, Si 37%; stretches Si–O"}, {"frequency_cm-1": 843, "symmetry": "B", "area_percent_of_strongest": "<1", "kinetic_energy_and_motion": "O 84%; stretches Si–O"}, {"frequency_cm-1": 856, "symmetry": "A", "area_percent_of_strongest": 7, "kinetic_energy_and_motion": "O 88%; stretches Si–O"}, {"frequency_cm-1": 886, "symmetry": "B", "area_percent_of_strongest": "<1", "kinetic_energy_and_motion": "O 66%, Si 33%; stretches Si–O"}, {"frequency_cm-1": 919, "symmetry": "B", "area_percent_of_strongest": 5, "kinetic_energy_and_motion": "O 76%, Si 23%; stretches Si–O"}, {"frequency_cm-1": 921, "symmetry": "A", "area_percent_of_strongest": 11, "kinetic_energy_and_motion": "O 77%, Si 23%; stretches Si–O"}, {"frequency_cm-1": 982, "symmetry": "B", "area_percent_of_strongest": 2, "kinetic_energy_and_motion": "O 55%, Si 45%; stretches Si–O"}, {"frequency_cm-1": 985, "symmetry": "A", "area_percent_of_strongest": 11, "kinetic_energy_and_motion": "O 56%, Si 44%; stretches Si–O"}], "optical_modes_by_where_symmetry_allows_them": {"Raman and infrared": "35A + 34B"}, "mean_electronic_permittivity": 3.09}, "ground_state": {"method": "r²SCAN", "program": "dft", "energy_above_hull_meV_per_atom": 0, "magnetic_order": "none"}, "notes_on_the_results": {"notes": ["The line at 597 cm⁻¹ is 72% as strong as the strongest, so the calculation's error could make them change places.", "In the vibration at 485 cm⁻¹, with the largest move of an atom taken as 0.1 Å, the first-order changes of length include −0.02 to +0.08 Å for Ga–O (1.78 to 1.88 Å long, and changing most at 1.87) and −0.07 to +0.02 Å for Ba–O (2.57 to 3.03 Å long, and changing most at 2.72).", "For the three strongest lines, the sites with at least 15% of the kinetic energy are: O4 (44%) and O3 (31%) in the A line at 485 cm⁻¹; O5 (29%), O6 (25%) and Si (18%) in the A line at 597 cm⁻¹; O1 (66%) in the A line at 684 cm⁻¹. An element's sites are numbered in the structure's order.", "Polar modes are given at their transverse frequencies, with only the Raman area that is scattered within about 15 cm⁻¹ of those. Their longitudinal and oblique waves scatter at other frequencies, up to 1021 cm⁻¹, and are left out of the lines, the total and the shares."]}, "run_times": {"this_property": ["r²SCAN DFPT Γ-point phonons, permittivity and Born charges with their ground state (24 atoms, 24 k-points, further k-points of its own for the field's response): 75 s on 16 vCPUs (AMD EPYC).", "r²SCAN DFPT Raman tensors and χ⁽²⁾ with their ground state (24 atoms, 12 k-points, 45-point k-mesh for the density and further k-points of its own for the field's response): 3.4 min on 16 vCPUs (AMD EPYC).", "Together these used 74 vCPU-minutes."]}}